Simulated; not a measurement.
{"property": "how strain changes a point defect's energies", "host": "monoclinic HfO2", "formula": "HfO2", "defect": "an interstitial F", "symbol": "F_i", "method": "Plane-wave PAW DFT, in a supercell of 144 sites with one k-point away from Γ, Gaussian smearing of 0.01 eV and no symmetry, at 0 K and without vibrations, dispersion or spin–orbit coupling. Each charge starts from its own lowest site, structure and spin, which a search of many sites, rebonded shapes and random moves had found in r²SCAN and HSE06, without strain and with an older build. HSE06 relaxed the atoms to 0.005 eV/Å without strain, and to 0.01 at each strain of the series. DD-r²SCAN and r²SCAN each moved the atoms again, without strain. Each method has its own lattice and elastic constants, and its cutoff's middle is 510 eV in HSE06, 570 eV in DD-r²SCAN and 570 eV in r²SCAN. DD-r²SCAN is a dielectric-dependent global hybrid on r²SCAN, whose 22.0% of exact exchange is the inverse of r²SCAN's optical permittivity. Each relaxed cell was searched for lower electronic states. A strained one starts from the unstrained structure and magnetic order, so another form may come lower under strain. Dipoles come from the stress less the perfect supercell's, averaged over the defect's own symmetry. Charged formation energies have Kumagai and Oba's correction, with r²SCAN's static permittivity and its slope in the strain. Their dipoles take the band edge's own slope, in place of the program's estimated offset.", "known_error": "Against measurements, and as a share of their mean size, HSE06 missed the volumes of 12 dopants in Si, Ge, GaAs and diamond by 20% on average, the pressure shifts of 16 levels in Si, Ge, GaAs and InP by 19%, and the traceless dipoles of 6 defects in Si and diamond by 26%, with every clear sign right. Most of those levels' shifts are largely the band's own. No other host was checked, and so no oxide or nitride.", "definitions": "Strain and stress are positive in tension. The conventional cell's a lies along x and its b in the plane of x and y, and tensors are listed as xx, yy, zz, yz, xz and xy. The elastic dipole is minus the formation energy's slope in the strain, with the atoms' chemical potentials fixed. The relaxation volume is that energy's slope in the pressure, where 1 Å³ is 6.24 meV/GPa. It's the crystal's change of volume at a fixed number of sites. An atom's listed neighbours are only its nearest, and may leave out bonds that are over about a tenth longer. A charged defect's values depend on where its electrons go, and have the Fermi level tied to the valence band's top unless they name the conduction band. Where a strain splits either edge, dipoles and slopes take its mean, while the series takes the highest valence state and the lowest conduction one. Under biaxial strain the crystal is a film on the named plane with a free face, and under uniaxial stress a bar along the named direction with free sides, both by linear elasticity. The values hold only for the printed form and its copies under the host's symmetry. Any form on an unlike site or along an unlike bond wasn't strained, though it can lie close in energy and have slopes of the other sign.", "notes": ["By the search it can also take the charge 0 and +1, at which it wasn't strained.", "At a biaxial strain of +2% in HSE06, the charge -1 may have changed its form, as an atom moved 0.32 Å."], "host_crystal": {"space_group": "P2_1/c", "a_b_c_Å": {"HSE06": [5.127, 5.174, 5.302], "DD-r²SCAN": [5.102, 5.164, 5.274], "r²SCAN": [5.113, 5.182, 5.295]}, "β_in_HSE06_degrees": 99.6, "volume_per_atom_Å3": {"HSE06": 11.56, "DD-r²SCAN": 11.42, "r²SCAN": 11.53}, "bulk_modulus_GPa": {"HSE06": 209, "DD-r²SCAN": 202, "r²SCAN": 195}, "elastic_constants_in_HSE06_GPa": {"C11": 358, "C12": 180, "C13": 107, "C15": 45, "C22": 421, "C23": 174, "C25": -9, "C33": 305, "C35": 2, "C44": 97, "C46": -11, "C55": 101, "C66": 141}, "band_gap_eV": {"HSE06": 5.72, "DD-r²SCAN": 6.59, "r²SCAN": 4.59}, "gap_under_pressure_meV_per_GPa": {"HSE06": 0.4, "DD-r²SCAN": 7.8, "r²SCAN": 5.4}, "dipole_to_add_per_unit_charge_for_the_conduction_band_in_HSE06_eV": [0.9, 1.7, -2.1, 0.0, -2.7, 0.0]}, "states": [{"charge": -1, "net_spin_μB": 0, "structure_in_HSE06": {"point_group_within_0.1_Å": "1", "in_words": "One F lies between the sites, with 2 Hf at 2.14 to 2.26 Å, 5 O at 2.25 to 2.49 Å and 1 Hf at 2.51 Å. One O has 3 Hf at 2.06 to 2.11 Å and 1 F at 2.25 Å, and lies 0.61 Å from a site of O, which in the perfect crystal has 3 neighbours at a mean 2.08 Å. The host's other largest moves are O by 0.38 Å.", "nearest_atoms_Å": ["O 0.44 -0.55 -0.88", "F -0.44 0.55 0.88", "Hf -0.94 -1.57 0.27", "Hf 1.79 0.90 -0.23", "Hf -0.56 0.46 -2.44", "Hf -1.40 0.52 2.79", "O -2.20 2.05 1.45", "O -0.39 -1.25 2.34", "O 0.82 2.59 0.44", "O -2.65 -0.55 1.21"]}, "Bader_charges_and_volumes_in_HSE06": "F -0.82 e and 9.8 Å³; O -1.34 e and 11.5 Å³; the perfect host's Hf +2.77 e and 9.8 Å³; the perfect host's O -1.39 e and 12.5 Å³", "elastic_dipole_eV": {"HSE06": [4.1, 3.1, 4.3, -0.7, 1.0, -1.8], "DD-r²SCAN": [4.3, 2.2, 6.8, -0.5, 1.4, -1.8], "r²SCAN": [4.3, 2.5, 6.6, -0.5, 1.2, -1.7]}, "relaxation_volume_Å3": {"HSE06": 3.0, "DD-r²SCAN": 4.1, "r²SCAN": 4.2}, "relaxation_volume_with_the_Fermi_level_at_the_conduction_band_Å3": {"HSE06": 2.9, "DD-r²SCAN": 2.9, "r²SCAN": 3.3}, "slopes_of_the_formation_energy": {"meV_per_%_of_biaxial_strain": {"(0 0 1)": {"HSE06": -28, "DD-r²SCAN": 4, "r²SCAN": -2}}, "meV_per_%_of_strain_under_uniaxial_stress": {"[1 0 0]": {"HSE06": -19, "DD-r²SCAN": -23, "r²SCAN": -22}}}}], "agreement_of_the_methods": "Each of the defect's volumes and slopes has 3 methods. Of the 4 that aren't close to zero, they differ on the sign of 1 (the biaxial slope for the charge -1 on (0 0 1)), and their range is a median 23% of the largest size.", "series_in_HSE06": {"hydrostatic_pressure": {"volume_change_%": [-1.5, 0.0, 1.5], "pressure_GPa": [3.05, 0.0, -3.16], "band_gap_eV": [5.732, 5.718, 5.723], "charge_-1": {"change_in_formation_energy_meV": [72, 0, -50], "mean_distance_from_F_to_its_2_nearest_Hf_Å": [2.214, 2.2, 2.182]}}, "biaxial_strain_on_(0 0 1)": {"strain_%": [-2.0, -1.0, 0.0, 1.0, 2.0], "stress_GPa": [-8.91, -4.41, 0.0, 4.24, 8.28], "volume_change_per_unit_strain": 1.08, "band_gap_eV": [5.882, 5.782, 5.718, 5.67, 5.63], "rise_of_the_valence_top_beyond_its_mean_slope_meV": [-37, -8, 0, -7, -28], "charge_-1": {"change_in_formation_energy_meV": [73, 27, 0, -35, -87], "mean_distance_from_F_to_its_2_nearest_Hf_Å": [2.235, 2.224, 2.2, 2.168, 2.154]}}, "uniaxial_stress_along_[1 0 0]": {"strain_%": [-1.0, 0.0, 1.0], "stress_GPa": [-2.48, 0.0, 2.59], "volume_change_per_unit_strain": 0.49, "band_gap_eV": [5.737, 5.718, 5.7], "charge_-1": {"change_in_formation_energy_meV": [12, 0, -28], "mean_distance_from_F_to_its_2_nearest_Hf_Å": [2.234, 2.2, 2.167]}}}, "run_times": ["HSE06 relaxation and search for lower states of the perfect supercell, in the DFT code (144 atoms): 42 s on one H200.", "HSE06 relaxation and search for lower states, in the DFT code (145 atoms): 42 s on one H200.", "HSE06 relaxations and searches for lower states under strain of the perfect supercell, in the DFT code, 2 runs (144 atoms): 76 to 92 s each on one H200.", "HSE06 relaxations and searches for lower states under strain of the perfect supercell, in the DFT code (144 atoms): 138 s on one H100.", "HSE06 relaxations and searches for lower states under strain, in the DFT code (145 atoms): 284 s on one H200.", "DD-r²SCAN relaxation and search for lower states of the perfect supercell, in the DFT code (144 atoms): 56 s on one H200.", "DD-r²SCAN relaxation and search for lower states, in the DFT code (145 atoms): 58 s on one H100.", "r²SCAN relaxation and search for lower states of the perfect supercell, in the DFT code (144 atoms): 178 s on 16 vCPUs (AMD EPYC).", "r²SCAN relaxation and search for lower states, in the DFT code (145 atoms): 130 s on 16 vCPUs (AMD EPYC)."]}